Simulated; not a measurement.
{"property": "energy of slip along a plane", "host": "AlSb", "host_structure": "zinc-blende", "slip": "slip by 1/2[1 1 0] on (0 0 1)", "series": ["The slip by 1/2[1 1 0] on (0 0 1) in zinc-blende crystals", "Slip in zinc-blende AlSb"], "definition": "It's the generalised stacking-fault energy: the excess over the perfect crystal, for each unit of area, as the crystal above a plane slips on that below. Its highest value is the unstable fault energy, and isn't a dislocation's Peierls barrier. On the straight path the atoms and the cell relax only along the normal. Its second half mirrors its first. No atom relaxes along the vector, and the plane keeps its smallest cell, so a lower route may exist. Where the plane has unlike gaps between its layers of atoms, the curve is for one of them, which the structure shows.", "method": "r²SCAN in our DFT code, with plane waves and PAW, in a leaning periodic cell of 14 atoms with no vacuum, and one slip plane in its 22 Å. The learned potential PET-MAD mapped 165 shifts, up to 1.5 Å to either side of the straight path. It found no route over 4% lower, and r²SCAN's top fell by under 2% when it was shaken and freed sideways. The plane waves faded out smoothly about a cutoff of 300 eV, with Gaussian smearing of 0.05 eV, and energies are taken to zero width. It was relaxed on 6×6×1 k-points, and its energy is on 11×11×1 (generalised). Our DFT code's search for lower electronic states ran on each final structure, and included magnetic ones. HSE06, PBEsol and LDA repeated the highest points as single points on r²SCAN's structures, at 300, 300 and 300 eV. The structures were scaled by 0.997 for PBEsol and 0.989 for LDA, which brings the pure host to that functional's own volume. HSE06 took the coarser mesh, and its energies add r²SCAN's change from that to the finer one. As one of a random few per cent, r²SCAN's single points were repeated in VASP 6.6.1, at 520 eV and from our DFT code's moments, on the coarser mesh and with our DFT code's change to the finer one added. There is no spin–orbit coupling, and no vibration or temperature. Neighbours are listed out to 3.26 Å, or to 1.22 times the nearest one's distance if that is more.", "known_errors": "The energy of slip hasn't been checked against measurements. Cells half as long again moved six curves' tops by 0.3% on average. A search on a wider grid, with about four times the points, found no lower unbroken path for any of 20 curves drawn at random.", "geometry_r2SCAN": {"vector_in_the_printed_cells_ang": [0.0, 4.368, 0.0], "its_length_ang": 4.368, "gap_between_the_atomic_planes_ang": 1.544}, "straight_path": {"highest_energy_mJ_per_m2": {"r2SCAN": 1791, "HSE06": 1816, "PBEsol": 1461, "LDA": 1516, "r2SCAN in VASP": 1785}, "agreement": "The methods agree on the sign. They span 355, or 21% of their mean size.", "its_share_of_the_vector": 0.5, "steepest_slope_r2SCAN_GPa": 15.06, "curve_r2SCAN": {"share_of_the_vector": [0.062, 0.125, 0.188, 0.25, 0.312, 0.375, 0.438, 0.5], "energy_mJ_per_m2": [37.6, 154, 352, 636, 998, 1399, 1691, 1791], "restoring_stress_GPa": [2.8, 5.72, 8.82, 11.92, 14.41, 13.57, 7.31, 0.0], "expansion_along_the_normal_ang": [0.0, -0.01, -0.02, -0.02, -0.01, 0.03, 0.16, 0.22], "gap_on_the_mesh_eV": [1.52, 1.38, 1.1, 0.73, 0.32, 0.0, 0.0, 0.0], "shortest_distance_across_the_plane_ang": ["Sb–Al 2.68", "Sb–Al 2.70", "Sb–Al 2.74", "Sb–Al 2.79", "Sb–Al 2.87", "Sb–Al 3.00", "Sb–Al 3.18", "Sb–Al 3.38"]}, "at_the_highest_point_r2SCAN": {"on_the_coarser_mesh_mJ_per_m2": 1799, "nearest_inequivalent_atoms": [{"element": "Sb", "height_ang": -3.91, "neighbours_ang": "2 Al at 2.676, 2 Al at 2.690", "bader_charge_e": -1.78}, {"element": "Al", "height_ang": -2.34, "neighbours_ang": "2 Sb at 2.690, 2 Sb at 2.739", "bader_charge_e": 1.7}, {"element": "Sb", "height_ang": -0.68, "neighbours_ang": "2 Al at 2.739", "bader_charge_e": -1.18}, {"element": "Al", "height_ang": 0.68, "neighbours_ang": "2 Sb at 2.800, 4 Sb at 3.379", "bader_charge_e": 1.04}, {"element": "Sb", "height_ang": 2.44, "neighbours_ang": "2 Al at 2.701, 2 Al at 2.800", "bader_charge_e": -1.57}, {"element": "Al", "height_ang": 4.03, "neighbours_ang": "2 Sb at 2.674, 2 Sb at 2.701", "bader_charge_e": 1.77}], "cell_ang": [[4.368, 0.0, 0.0], [0.0, 4.368, 0.0], [-2.184, 0.0, 21.838]], "atoms_ang": ["Al 2.184 2.184 0.658", "Sb 2.184 0.000 2.203", "Al 0.000 0.000 3.751", "Sb 0.000 2.184 5.296", "Al 2.184 2.184 6.866", "Sb 2.184 0.000 8.518", "Al 0.000 2.184 9.888", "Sb 0.000 0.000 11.640", "Al 2.184 0.000 13.228", "Sb 2.184 2.184 14.771", "Al 0.000 2.184 16.317", "Sb 0.000 0.000 17.863", "Al 2.184 0.000 19.407", "Sb 2.184 2.184 20.952"]}}, "perfect_crystal_r2SCAN": {"space_group": "F-43m (216)", "unstrained_cell_to_which_the_indices_refer": {"a_ang": 6.178, "b_ang": 6.178, "c_ang": 6.178, "alpha": 90.0, "beta": 90.0, "gamma": 90.0}, "bulk_modulus_at_fixed_shape_and_sites_GPa": 56, "unstrained_gap_eV": 1.5, "atoms": [{"element": "Al", "neighbours_ang": "4 Sb at 2.675", "bader_charge_e": 1.84}, {"element": "Sb", "neighbours_ang": "4 Al at 2.675", "bader_charge_e": -1.84}]}, "run_times": ["r²SCAN relaxation of the perfect crystal, in our DFT code (2 atoms): 8 s on 8 vCPUs (AMD EPYC).", "a search of paths of slip on the learned potential PET-MAD (8 atoms): 17 s on 16 vCPUs (AMD EPYC).", "r²SCAN single points of the perfect crystal, in our DFT code (14 atoms): 69 s on 8 vCPUs (Intel Xeon).", "r²SCAN relaxations and single points along a slip, in our DFT code, 2 runs (14 atoms): 119 to 265 s each on 16 vCPUs (Intel Xeon).", "HSE06 single points on r²SCAN's structures, in our DFT code (14 atoms): 223 s on 16 vCPUs (Intel Xeon).", "PBEsol search for the perfect crystal's volume, in our DFT code (2 atoms): 4 s on 8 vCPUs (AMD EPYC).", "PBEsol single points on r²SCAN's structures, in our DFT code (14 atoms): 29 s on 16 vCPUs (Intel Xeon 6975P-C).", "LDA search for the perfect crystal's volume, in our DFT code (2 atoms): 4 s on 8 vCPUs (AMD EPYC).", "LDA single points on r²SCAN's structures, in our DFT code (14 atoms): 28 s on 16 vCPUs (Intel Xeon)."]}